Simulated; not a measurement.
{"material": "amorphous Si₈₆Sr₉Al₅ oxide", "family": "silicate, aluminate and oxynitride glasses", "design": {"Al": 5, "Mg": 0, "Sr": 9, "La": 0, "Y": 0, "Sc": 0, "Ta": 0, "Ti": 0, "nitrogen": 0}, "nominal_atomic_percent": {"Si": 29.81, "Sr": 3.12, "Al": 1.73, "O": 65.34}, "method": "One small cell of this glass, which a learned potential quenched from the melt. r²SCAN in the DFT code relaxed the atoms without spin, in a cell whose volume the potential had set, and HSE06 was run on the result. A gap lies between a cell's highest filled and lowest empty levels at Γ, so tail and defect states count. The formation energy is from the elements' crystals and O₂ and N₂ molecules, with no correction. The quench is many orders of magnitude faster than any real melt's, and the glass has no hydrogen or pores, so a deposited film may be denser or lighter. This composition may crystallise or unmix when it is really melted.", "check_against_measurements": "None of these values has been checked against measurements.", "atoms_in_the_cell": {"Al": 2, "O": 53, "Si": 24, "Sr": 2}, "shows_crystalline_order": false, "formation_energy_ev_per_atom": -2.939, "r2scan_gap_ev": 4.875, "hse06_gap_ev": 5.96, "relaxation": {"converged": true, "steps": 8, "energy_change_ev": -0.106, "largest_force_left_ev_per_angstrom": 0.049}, "structure_from_the_learned_potential": {"cubic_cell_side_angstrom": 10.659, "positions_angstrom": {"Al": [[5.163, 0.663, 4.522], [5.933, 2.065, 1.427]], "O": [[0.765, 0.754, 8.948], [10.464, 9.58, 10.616], [0.69, 3.455, 8.614], [7.353, 5.29, 10.378], [9.56, 5.563, 8.802], [7.1, 6.071, 7.769], [0.684, 3.927, 4.026], [9.019, 9.324, 4.897], [7.083, 3.504, 2.157], [7.466, 7.934, 3.331], [2.62, 10.465, 6.324], [6.655, 2.304, 10.521], [10.239, 8.951, 2.616], [5.744, 2.038, 3.516], [9.724, 1.663, 4.396], [4.297, 10.46, 8.202], [4.238, 8.902, 1.939], [8.183, 1.079, 6.688], [8.266, 5.71, 2.072], [3.55, 0.276, 3.945], [8.677, 1.225, 9.289], [8.929, 3.405, 0.335], [3.214, 4.642, 4.221], [6.914, 10.063, 8.337], [6.387, 10.062, 4.628], [4.353, 6.804, 3.392], [0.507, 7.88, 5.092], [1.671, 1.878, 5.176], [0.694, 7.33, 1.0], [7.142, 7.834, 5.917], [0.94, 10.268, 4.25], [4.875, 6.29, 5.944], [1.06, 8.719, 8.372], [2.848, 1.976, 7.951], [3.374, 6.692, 0.843], [10.01, 3.093, 6.239], [9.476, 9.809, 8.116], [2.098, 2.434, 10.495], [7.863, 3.575, 8.513], [1.729, 5.157, 2.023], [5.281, 8.048, 7.861], [4.436, 2.878, 1.136], [1.394, 5.486, 10.051], [3.349, 0.474, 0.903], [1.054, 5.947, 7.452], [5.842, 4.727, 4.125], [2.294, 2.624, 2.461], [4.766, 1.351, 6.113], [5.881, 0.326, 1.556], [6.042, 7.029, 1.365], [5.134, 9.359, 10.262], [7.617, 3.108, 4.979], [8.626, 7.952, 0.886]], "Si": [[4.529, 5.595, 4.433], [0.223, 9.881, 9.053], [1.809, 6.183, 0.781], [10.526, 9.048, 4.209], [7.578, 7.208, 1.898], [7.962, 5.155, 8.849], [6.083, 7.017, 6.857], [8.274, 0.239, 8.08], [8.766, 2.175, 5.651], [6.596, 3.367, 3.778], [10.189, 8.45, 1.092], [0.557, 5.086, 8.692], [4.506, 7.328, 1.848], [7.451, 8.879, 4.64], [2.219, 0.376, 4.815], [7.934, 4.493, 1.059], [5.453, 9.484, 8.701], [8.038, 2.584, 9.824], [0.293, 2.664, 4.934], [3.662, 0.825, 7.141], [2.054, 4.084, 3.164], [4.656, 10.134, 0.989], [3.05, 2.091, 1.09], [1.592, 2.153, 8.989]], "Sr": [[9.758, 7.503, 7.019], [2.463, 7.787, 6.739]]}}, "structure_relaxed_by_dft": {"cubic_cell_side_angstrom": 10.659, "positions_angstrom": {"Al": [[5.139, 0.655, 4.533], [5.934, 2.059, 1.445]], "O": [[0.778, 0.738, 9.008], [10.43, 9.58, 10.646], [0.675, 3.43, 8.615], [7.326, 5.276, 10.381], [9.544, 5.545, 8.819], [7.106, 6.049, 7.766], [0.713, 3.979, 4.039], [9.011, 9.315, 4.899], [7.086, 3.464, 2.156], [7.457, 7.929, 3.317], [2.565, 10.461, 6.311], [6.643, 2.256, 10.52], [10.238, 8.881, 2.645], [5.733, 2.047, 3.552], [9.738, 1.724, 4.364], [4.226, 10.377, 8.193], [4.229, 8.917, 1.919], [8.235, 1.083, 6.642], [8.234, 5.688, 2.076], [3.526, 0.285, 3.94], [8.681, 1.239, 9.257], [8.912, 3.407, 0.323], [3.266, 4.63, 4.208], [6.891, 10.117, 8.258], [6.363, 10.038, 4.628], [4.36, 6.809, 3.361], [0.527, 7.914, 5.14], [1.682, 1.905, 5.176], [0.683, 7.317, 0.964], [7.155, 7.817, 5.904], [0.898, 10.306, 4.241], [4.899, 6.294, 5.925], [1.029, 8.701, 8.432], [2.834, 1.944, 7.972], [3.366, 6.723, 0.809], [10.026, 3.137, 6.221], [9.473, 9.817, 8.12], [2.126, 2.493, 10.504], [7.839, 3.563, 8.521], [1.77, 5.169, 2.023], [5.323, 8.032, 7.868], [4.451, 2.9, 1.172], [1.404, 5.467, 10.04], [3.371, 0.497, 0.861], [1.026, 5.915, 7.449], [5.893, 4.767, 4.088], [2.302, 2.623, 2.469], [4.752, 1.295, 6.14], [5.878, 0.324, 1.609], [6.035, 7.043, 1.349], [5.205, 9.393, 10.264], [7.631, 3.137, 4.992], [8.625, 7.926, 0.887]], "Si": [[4.558, 5.602, 4.404], [0.207, 9.88, 9.092], [1.81, 6.179, 0.768], [10.535, 9.052, 4.226], [7.57, 7.197, 1.888], [7.951, 5.136, 8.862], [6.109, 7.009, 6.851], [8.282, 0.257, 8.047], [8.795, 2.209, 5.632], [6.602, 3.37, 3.785], [10.183, 8.434, 1.105], [0.555, 5.059, 8.698], [4.493, 7.343, 1.817], [7.452, 8.879, 4.629], [2.19, 0.39, 4.807], [7.913, 4.477, 1.057], [5.458, 9.494, 8.682], [8.015, 2.573, 9.829], [0.312, 2.7, 4.924], [3.619, 0.788, 7.148], [2.079, 4.085, 3.161], [4.668, 10.158, 0.983], [3.073, 2.107, 1.095], [1.595, 2.145, 9.024]], "Sr": [[9.777, 7.487, 7.031], [2.447, 7.806, 6.812]]}}, "run_times": ["a learned potential's quench at 7 K/ps in LAMMPS, 4 melts to a run, 4 runs (401 atoms): 2,764 to 3,599 s each on 4 vCPUs (AMD EPYC).", "a learned potential's quench of 6 small cells in LAMMPS (81 atoms): 262 s on 4 vCPUs (AMD EPYC).", "r²SCAN relaxation, 6 runs (80 to 81 atoms): 31 to 93 s each on 16 vCPUs (Intel Xeon).", "r²SCAN single point, 6 runs (80 to 81 atoms): 8 to 18 s each on 16 vCPUs (Intel Xeon).", "HSE06 single point, 6 runs (80 to 81 atoms): 20 to 38 s each on 16 vCPUs (Intel Xeon)."]}